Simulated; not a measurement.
{"material": "Pbca ZnSb(010) on C2/m BiS₂(10-1)", "family": "junctions of semiconductors and insulators", "design": {"substrate": "BiS2", "film": "ZnSb", "fit": 1}, "method": "One abrupt interface between two stoichiometric slabs in vacuum, at 0 K, with the film strained to the substrate. Indices are on the axes of each space group's standard setting. Each crystal was relaxed beforehand in r²SCAN+rVV10 in VASP. The learned potential PET-MAD ranked its faces and endings, and with D3 chose the arrangement, and but for magnetic metals and some other magnets set the film's thinning and inner displacements and each slab's far face, which DFT holds as they are. r²SCAN+rVV10 in our DFT code (PAW, 480 eV, dipole correction) relaxed up to 6 Å on each side of the interface, and the same atoms of each slab alone, for up to three pairs of endings. The values are those of the pair with the highest work of separation less the cost of its two cuts, which is the potential's less what the bare slabs gain in DFT. That pair's bare substrate is then looked up in a table, made once beforehand, of the slabs that this library's calculations relaxed for the same cut of that face. The lowest in the same cell and on the same k-mesh is taken, unless one on another mesh, or in a smaller cell that tiles this one, is clearly lower. Any with more paired anions is passed over. The table's slab is run as it stands, in this cell and on this k-mesh, and here it's 0.27 J/m² lower than the search's own. So the work of separation, the substrate's bare levels and the dipole are that slab's. The bare film is the search's own, and may not be its lowest. The field that carries the joined cell's band edges to the interface is still fitted with the search's own slab. Band edges are those of the unstrained bulk crystals in HSE06, plus any spin–orbit shift, lined up by the atoms' potentials in each slab's middle, and followed to the interface along any field there. The spin–orbit shifts of BiS₂ are HSE06's own, on that build. They're how far the whole zone's edges move, against the mean potential, when the coupling is turned on. The spin–orbit shifts of ZnSb are from r²SCAN in VASP.", "check_against_measurements": {"summary": "The valence offsets were compared with published measurements on 103 pairs, whatever face was measured, and the conduction offsets on 40, many of them derived from measured gaps. They were 0.91 and 0.93 eV off (root mean square). Half of the valence offsets were within 0.38 eV, but 19 missed by over 1 eV, and the worst by 3.9 eV. Sorted afterwards, those with a face that is said to be made neutral by a partly filled plane, or with a warning of a field, did no better than predicting no change, and those with a gap of over 6 eV were about 1.2 eV off. The work and the dipole are unchecked. About a fifth of the library was added after this comparison: most of its magnets, ordered alloys and semimetals, every crystal of over 24 atoms, and those with Pr, Nd or a noble gas.", "properties": {"valence offset": {"bar": "missed, with a mean error in a change of 0.92 eV, against a bar of 0.35 and 1.76 for predicting no change", "least_change_taken_as_resolved": "0.95 eV"}, "conduction offset": {"bar": "missed, with a mean error in a change of 0.70 eV, against a bar of 0.35 and 1.42 for predicting no change", "least_change_taken_as_resolved": "0.95 eV"}}}, "known_limit": "Our DFT code often warns that a k-mesh, which is shifted off Γ, lacks the crystal's symmetry. For 107 bulk crystals with that warning, the HSE06 gaps were within 0.1 eV of VASP's. Its effect on the slabs is untested.", "warnings": ["Nothing tests how far the two crystals would react in time, or whether this interface could be grown. Other faces, endings or oxygen contents can give very different values."], "caution": "Some of these results are doubtful; see the notes after them.", "substrate": {"formula": "BiS2", "space_group": "C2/m", "lattice_lengths_A": [15.838, 4.023, 11.448], "face": "(10-1)", "cells_in_the_ending": 1, "outer_planes_before_relaxing": "Bi, S at 0.4 Å, S at 0.9 Å, BiS at 1.4 Å", "on_the_relaxed_bare_face": "each element's outermost atom lies at a depth of 0.0 Å for S and 0.8 Å for Bi", "hse06_gap_eV": 1.23, "r2scan_rvv10_gap_without_spin_orbit_coupling_eV": 1.36, "spin_orbit_coupling_included": true, "bare_ionisation_energy_eV": 6.05, "bare_electron_affinity_eV": 4.83}, "film": {"formula": "ZnSb", "space_group": "Pbca", "lattice_lengths_A": [6.194, 7.691, 8.097], "face": "(010)", "cells_in_the_ending": 1, "outer_planes_before_relaxing": "Zn₂Sb₂, Zn₂Sb₂ at 1.5 Å", "on_the_relaxed_bare_face": "each element's outermost atom lies at a depth of 0.0 Å for Sb and 1.0 Å for Zn", "note": "The lattice lengths are the unstrained crystal's, and the bare levels the strained film's.", "hse06_gap_eV": 0.57, "r2scan_rvv10_gap_without_spin_orbit_coupling_eV": 0.43, "spin_orbit_coupling_included": true, "bare_ionisation_energy_eV": 4.6, "bare_electron_affinity_eV": 4.02}, "fit": "2 cells of ZnSb(010) on 2 of BiS₂(10-1), with [001] along [010], in 102.3 Å² and 192 atoms; the film is strained by +2.7% and −0.6% in the plane and −0.6% along its normal", "values": {"valence_offset_eV": 0.66, "conduction_offset_eV": 0.01, "work_of_separation_J_per_m2": 0.66, "shortest_distance_across_A": 2.23, "interface_dipole_eV": -0.79, "alignment": "between types I and II, as the two conduction edges are nearly level"}, "standard_errors": {}, "definitions": {"valence_offset_eV": "The film's valence edge less the substrate's.", "conduction_offset_eV": "The film's conduction edge less the substrate's.", "work_of_separation_J_per_m2": "The energy to part the interface into two relaxed slabs, with the film still strained.", "shortest_distance_across_A": "The shortest distance between an atom of the substrate and one of the film.", "interface_dipole_eV": "How far joining raises the film's levels against the substrate's, from where a common vacuum level puts them."}, "search": ["the learned potential PET-MAD, with D3's dispersion, relaxed 32 placings, and has a work of separation of 0.93 J/m² for this one, against its own bare slabs", "BiS₂ ends, before relaxing and in one cell of its face, in Bi, S at 0.4 Å, S at 0.9 Å, BiS at 1.4 Å", "ZnSb ends, before relaxing and in one cell of its face, in Zn₂Sb₂, Zn₂Sb₂ at 1.5 Å"], "other_endings": [], "bonding": "shortest distance across 2.23 Å (Zn–S, the film's atom first); contacts within 1.17 times their covalent radii and 0.7 Å of both atoms' shortest: Zn–S 2.0 per nm² at 2.23–2.24 Å, Sb–S 2.0 per nm² at 2.44–2.45 Å, Zn–Bi 2.9 per nm² at 2.73–2.99 Å, Sb–Bi 2.9 per nm² at 3.18–3.29 Å", "structure": {"cell_A": [[8.047, 0.0, 0.0], [0.0, 12.718, 0.0], [0.0, 0.0, 57.6]], "symbols": "Bi S S Bi S S S S Bi S S Bi Bi S S Bi S S S S Bi S S Bi Bi S S Bi S S S S Bi S S Bi Bi S S Bi S S S S Bi S S Bi Bi S S Bi S S S S Bi S S Bi Bi S S Bi S S S S Bi S S Bi Bi S S Bi S S S S Bi S S Bi Bi S S Bi S S S S Bi S S Bi Zn Zn Sb Sb Sb Sb Zn Zn Zn Zn Sb Sb Sb Sb Zn Zn Zn Zn Sb Sb Sb Sb Zn Zn Zn Zn Sb Sb Sb Sb Zn Zn Zn Zn Sb Sb Sb Sb Zn Zn Zn Zn Sb Sb Sb Sb Zn Zn Zn Zn Sb Sb Sb Sb Zn Zn Zn Zn Sb Sb Sb Sb Zn Zn Zn Zn Sb Sb Sb Sb Zn Zn Zn Zn Sb Sb Sb Sb Zn Zn Zn Zn Sb Sb Sb Sb Zn Zn Zn Zn Sb Sb Sb Sb Zn Zn", "substrate_atoms": 96, "positions_from_the_learned_potential_A": [[0.01, 1.28, 6.84], [8.03, 5.04, 6.66], [8.03, 11.67, 7.41], [1.98, 6.07, 8.04], [8.04, 8.27, 8.02], [2.02, 1.57, 8.64], [2.01, 3.39, 9.55], [4.03, 9.08, 9.93], [2.01, 11.15, 10.0], [4.02, 5.84, 10.59], [4.02, 0.15, 11.07], [8.05, 3.4, 11.59], [2.01, 7.02, 12.16], [2.01, 10.31, 12.55], [2.01, 4.58, 13.1], [0.0, 11.96, 13.52], [2.01, 1.34, 13.65], [-0.0, 7.09, 14.18], [-0.0, 8.92, 15.11], [2.01, 1.96, 15.63], [4.02, 4.05, 15.77], [2.01, 11.44, 16.19], [2.01, 5.71, 16.73], [2.01, 9.0, 17.13], [-0.0, 12.55, 17.83], [0.0, 3.12, 18.22], [0.0, 10.11, 18.77], [2.01, 4.78, 19.19], [0.0, 6.88, 19.32], [2.01, 12.63, 19.84], [2.01, 1.74, 20.77], [4.02, 7.49, 21.3], [2.01, 9.59, 21.43], [4.02, 4.25, 21.85], [4.02, 11.25, 22.4], [-0.0, 1.81, 22.79], [2.0, 5.3, 23.5], [2.01, 8.65, 23.87], [2.03, 2.89, 24.44], [0.0, 10.34, 24.84], [1.99, 12.38, 24.99], [8.02, 5.42, 25.47], [4.07, 7.29, 26.34], [1.95, 0.16, 27.01], [3.96, 2.1, 27.45], [1.93, 9.81, 27.76], [2.01, 3.95, 28.05], [1.73, 7.32, 28.21], [4.04, 1.28, 6.84], [4.0, 5.04, 6.66], [4.01, 11.67, 7.41], [6.0, 6.07, 8.04], [4.02, 8.27, 8.02], [6.05, 1.57, 8.64], [6.03, 3.39, 9.55], [0.0, 9.08, 9.93], [6.04, 11.15, 10.0], [0.0, 5.84, 10.59], [0.0, 0.15, 11.07], [4.02, 3.4, 11.59], [6.04, 7.02, 12.16], [6.04, 10.31, 12.55], [6.04, 4.58, 13.1], [4.02, 11.96, 13.52], [6.04, 1.34, 13.65], [4.02, 7.09, 14.18], [4.02, 8.92, 15.11], [6.04, 1.96, 15.63], [8.05, 4.05, 15.77], [6.04, 11.44, 16.19], [6.04, 5.71, 16.73], [6.04, 9.0, 17.13], [4.02, 12.55, 17.83], [4.02, 3.12, 18.22], [4.02, 10.11, 18.77], [6.04, 4.78, 19.19], [4.02, 6.88, 19.32], [6.04, 12.63, 19.84], [6.04, 1.74, 20.77], [8.05, 7.49, 21.3], [6.04, 9.59, 21.43], [8.05, 4.25, 21.85], [8.05, 11.25, 22.4], [4.02, 1.81, 22.79], [6.0, 5.32, 23.5], [6.02, 8.66, 23.86], [6.01, 2.89, 24.42], [4.01, 10.3, 24.84], [6.03, 12.35, 25.07], [4.06, 5.41, 25.49], [7.98, 7.34, 26.21], [6.03, 0.09, 27.11], [8.04, 2.06, 27.39], [5.83, 9.63, 28.13], [5.94, 3.89, 28.31], [6.01, 7.05, 28.19], [6.17, 4.91, 49.95], [3.96, 1.74, 49.93], [7.91, 6.66, 50.94], [2.23, 3.48, 50.93], [6.44, 2.17, 49.37], [3.71, 5.35, 49.38], [0.42, 4.23, 49.2], [1.67, 7.4, 49.2], [6.07, 7.33, 47.01], [4.07, 4.16, 47.02], [7.96, 5.3, 46.82], [2.2, 2.12, 46.82], [6.22, 3.46, 45.58], [3.92, 6.63, 45.57], [0.07, 1.43, 45.41], [2.04, 4.6, 45.4], [6.06, 4.6, 43.2], [4.09, 1.42, 43.18], [7.94, 6.63, 43.03], [2.19, 3.46, 43.02], [6.24, 2.11, 41.75], [3.94, 5.28, 41.76], [0.07, 4.14, 41.58], [2.04, 7.31, 41.59], [6.07, 7.31, 39.36], [4.1, 4.14, 39.37], [7.97, 5.28, 39.2], [2.22, 2.11, 39.21], [6.22, 3.46, 37.94], [3.92, 6.63, 37.92], [0.07, 1.43, 37.77], [2.04, 4.6, 37.76], [6.06, 4.6, 35.55], [4.09, 1.42, 35.53], [7.94, 6.63, 35.39], [2.19, 3.46, 35.37], [6.21, 2.06, 34.06], [3.91, 5.31, 34.19], [0.04, 4.09, 33.99], [2.03, 7.32, 33.99], [6.04, 7.17, 31.91], [4.02, 4.12, 31.89], [8.04, 5.28, 31.65], [2.27, 2.02, 31.6], [6.24, 3.36, 30.68], [3.93, 6.5, 30.47], [0.18, 1.45, 30.04], [2.05, 4.39, 30.24], [6.17, 11.27, 49.95], [3.96, 8.1, 49.93], [7.91, 0.3, 50.94], [2.23, 9.83, 50.93], [6.44, 8.52, 49.37], [3.71, 11.7, 49.38], [0.42, 10.59, 49.2], [1.67, 1.04, 49.2], [6.07, 0.97, 47.01], [4.07, 10.52, 47.02], [7.96, 11.66, 46.82], [2.2, 8.48, 46.82], [6.22, 9.82, 45.58], [3.92, 0.27, 45.57], [0.07, 7.79, 45.41], [2.04, 10.96, 45.4], [6.06, 10.96, 43.2], [4.09, 7.78, 43.18], [7.94, 0.27, 43.03], [2.19, 9.82, 43.02], [6.24, 8.47, 41.75], [3.94, 11.64, 41.76], [0.07, 10.5, 41.58], [2.04, 0.95, 41.59], [6.07, 0.96, 39.36], [4.1, 10.5, 39.37], [7.97, 11.64, 39.2], [2.22, 8.47, 39.21], [6.22, 9.82, 37.94], [3.92, 0.27, 37.92], [0.07, 7.79, 37.77], [2.04, 10.96, 37.76], [6.06, 10.96, 35.55], [4.09, 7.78, 35.53], [7.94, 0.27, 35.39], [2.19, 9.82, 35.37], [6.25, 8.51, 34.15], [3.92, 11.66, 34.11], [0.11, 10.58, 33.86], [2.04, 0.94, 34.0], [6.13, 0.76, 31.66], [3.97, 10.62, 31.69], [0.07, 11.65, 31.36], [2.29, 8.49, 31.63], [6.22, 9.72, 30.54], [3.96, 0.35, 30.09], [0.05, 7.75, 30.44], [2.13, 10.94, 29.71]], "relaxed_positions_A": [[0.01, 1.28, 6.84], [8.03, 5.04, 6.66], [8.03, 11.67, 7.41], [1.98, 6.07, 8.04], [8.04, 8.27, 8.02], [2.02, 1.57, 8.64], [2.01, 3.39, 9.55], [4.03, 9.08, 9.93], [2.01, 11.15, 10.0], [4.02, 5.84, 10.59], [4.02, 0.15, 11.07], [8.05, 3.4, 11.59], [2.01, 7.02, 12.16], [2.01, 10.31, 12.55], [2.01, 4.58, 13.1], [0.0, 11.96, 13.52], [2.01, 1.34, 13.65], [0.0, 7.09, 14.18], [0.0, 8.92, 15.11], [2.01, 1.96, 15.63], [4.02, 4.05, 15.77], [2.01, 11.44, 16.19], [2.01, 5.71, 16.73], [2.01, 9.0, 17.13], [0.0, 12.55, 17.83], [0.0, 3.12, 18.22], [0.0, 10.11, 18.77], [2.01, 4.78, 19.19], [0.0, 6.88, 19.32], [2.01, 12.63, 19.84], [2.01, 1.74, 20.77], [4.02, 7.49, 21.3], [2.01, 9.59, 21.43], [4.02, 4.25, 21.85], [4.02, 11.25, 22.4], [0.0, 1.81, 22.79], [2.02, 5.31, 23.48], [2.0, 8.66, 23.88], [2.04, 2.89, 24.44], [-0.0, 10.37, 24.85], [2.0, 12.39, 24.99], [8.02, 5.41, 25.46], [4.07, 7.37, 26.28], [1.96, 0.14, 27.02], [3.97, 2.05, 27.43], [1.96, 9.78, 27.77], [2.04, 3.92, 28.06], [1.8, 7.25, 28.07], [4.04, 1.28, 6.84], [4.0, 5.04, 6.66], [4.01, 11.67, 7.41], [6.0, 6.07, 8.04], [4.02, 8.27, 8.02], [6.05, 1.57, 8.64], [6.03, 3.39, 9.55], [0.0, 9.08, 9.93], [6.04, 11.15, 10.0], [0.0, 5.84, 10.59], [0.0, 0.15, 11.07], [4.02, 3.4, 11.59], [6.04, 7.02, 12.16], [6.04, 10.31, 12.55], [6.04, 4.58, 13.1], [4.02, 11.96, 13.52], [6.04, 1.34, 13.65], [4.02, 7.09, 14.18], [4.02, 8.92, 15.11], [6.04, 1.96, 15.63], [8.05, 4.05, 15.77], [6.04, 11.44, 16.19], [6.04, 5.71, 16.73], [6.04, 9.0, 17.13], [4.02, 12.55, 17.83], [4.02, 3.12, 18.22], [4.02, 10.11, 18.77], [6.04, 4.78, 19.19], [4.02, 6.88, 19.32], [6.04, 12.63, 19.84], [6.04, 1.74, 20.77], [8.05, 7.49, 21.3], [6.04, 9.59, 21.43], [8.05, 4.25, 21.85], [8.05, 11.25, 22.4], [4.02, 1.81, 22.79], [6.01, 5.33, 23.47], [6.03, 8.67, 23.87], [6.01, 2.9, 24.44], [4.0, 10.28, 24.84], [6.01, 12.37, 25.07], [4.06, 5.48, 25.47], [7.97, 7.35, 26.16], [6.06, 0.07, 27.11], [8.04, 2.06, 27.38], [5.87, 9.61, 28.17], [5.96, 3.87, 28.34], [6.13, 7.02, 28.14], [6.17, 4.93, 50.01], [3.96, 1.76, 49.99], [7.9, 6.67, 51.0], [2.23, 3.49, 50.99], [6.43, 2.18, 49.42], [3.7, 5.36, 49.43], [0.41, 4.24, 49.26], [1.67, 7.41, 49.25], [6.06, 7.34, 47.07], [4.07, 4.17, 47.08], [7.95, 5.31, 46.88], [2.19, 2.13, 46.88], [6.21, 3.47, 45.64], [3.91, 6.64, 45.62], [0.06, 1.44, 45.47], [2.03, 4.61, 45.46], [6.05, 4.61, 43.25], [4.08, 1.44, 43.23], [7.93, 6.64, 43.09], [2.18, 3.47, 43.07], [6.24, 2.13, 41.81], [3.93, 5.29, 41.81], [0.07, 4.15, 41.64], [2.04, 7.32, 41.65], [6.06, 7.33, 39.42], [4.09, 4.16, 39.43], [7.96, 5.29, 39.25], [2.21, 2.13, 39.26], [6.21, 3.47, 37.99], [3.91, 6.64, 37.98], [0.06, 1.44, 37.83], [2.03, 4.61, 37.81], [6.05, 4.61, 35.61], [4.08, 1.44, 35.59], [7.93, 6.64, 35.44], [2.18, 3.47, 35.43], [6.2, 2.05, 34.11], [3.91, 5.29, 34.23], [0.03, 4.08, 34.02], [2.03, 7.31, 34.03], [6.08, 7.18, 31.9], [3.99, 4.17, 31.89], [8.04, 5.29, 31.68], [2.25, 2.04, 31.65], [6.21, 3.37, 30.72], [3.93, 6.54, 30.48], [0.19, 1.48, 30.04], [2.05, 4.43, 30.23], [6.17, 11.29, 50.01], [3.96, 8.11, 49.99], [7.9, 0.31, 51.0], [2.23, 9.85, 50.99], [6.43, 8.54, 49.42], [3.7, 11.72, 49.43], [0.41, 10.6, 49.26], [1.67, 1.05, 49.25], [6.06, 0.99, 47.07], [4.07, 10.53, 47.08], [7.95, 11.67, 46.88], [2.19, 8.49, 46.88], [6.21, 9.83, 45.64], [3.91, 0.28, 45.62], [0.06, 7.8, 45.47], [2.03, 10.97, 45.46], [6.05, 10.97, 43.25], [4.08, 7.79, 43.23], [7.93, 0.28, 43.09], [2.18, 9.83, 43.07], [6.24, 8.49, 41.81], [3.93, 11.65, 41.81], [0.07, 10.51, 41.64], [2.04, 0.96, 41.65], [6.06, 0.97, 39.42], [4.09, 10.51, 39.43], [7.96, 11.65, 39.25], [2.21, 8.48, 39.26], [6.21, 9.83, 37.99], [3.91, 0.28, 37.98], [0.06, 7.8, 37.83], [2.03, 10.97, 37.81], [6.05, 10.97, 35.61], [4.08, 7.79, 35.59], [7.93, 0.28, 35.44], [2.18, 9.83, 35.43], [6.23, 8.5, 34.19], [3.92, 11.65, 34.15], [0.1, 10.56, 33.89], [2.03, 0.93, 34.03], [6.14, 0.79, 31.65], [3.93, 10.57, 31.72], [0.03, 11.65, 31.39], [2.22, 8.47, 31.67], [6.19, 9.69, 30.58], [3.92, 0.36, 30.13], [0.08, 7.72, 30.26], [2.06, 10.94, 29.7]], "largest_force_eV_per_A": 0.043}, "notes_on_the_results": {"warnings": ["Alone, the slab of BiS₂ has rearranged, moving an atom of Bi by 3.7 Å. Its bare levels are that slab's, and the work is measured against it.", "The method joins the film to the table's slab again only where under 0.5 J/m² of work is left, so this joined cell is the search's own, and may not be the lowest. A lower one would have a higher work, and could have another line-up and dipole.", "The comparison with measurements had each search's own bare slabs and joined cell, so it doesn't test a work that is found this way.", "The comparison with measurements had no search of the whole zone, and took every spin–orbit shift from r²SCAN, so it doesn't test how the edges of BiS₂ and ZnSb are found here."]}, "run_times": ["structure search with the learned potential PET-MAD and D3 (192 atoms): 412 s on 16 vCPUs (AMD EPYC).", "r²SCAN+rVV10 potentials and edges of a bulk crystal in our DFT code, 2 runs (12 to 16 atoms): 7 to 11 s each on 16 vCPUs (AMD EPYC, Intel Xeon).", "HSE06 band edges of a bulk crystal in our DFT code, 2 runs (12 to 16 atoms): 14 to 23 s each on 16 vCPUs (AMD EPYC).", "r²SCAN+rVV10 relaxation of a slab in our DFT code, 3 runs (96 to 192 atoms): 99 to 649 s each on 16 vCPUs (Intel Xeon).", "r²SCAN+rVV10 single point of a slab in our DFT code, 3 runs (96 to 192 atoms): 123 to 398 s each on 16 vCPUs (Intel Xeon).", "r²SCAN+rVV10 single point of the table's slab in our DFT code (96 atoms): 200 s on 16 vCPUs (Intel Xeon).", "HSE06 band edges of BiS₂, at listed points and over the zone, in our DFT code (12 atoms): 21 s on 16 vCPUs (AMD EPYC).", "HSE06 band edges of BiS₂ over the zone, without and with spin–orbit coupling, each started from r²SCAN, in our DFT code (12 atoms): 259 s on 16 vCPUs (Intel Xeon).", "HSE06 band edges of ZnSb, at listed points and over the zone, in our DFT code (16 atoms): 21 s on 16 vCPUs (AMD EPYC)."]}